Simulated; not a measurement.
{"solid": "TiC", "about": "A crystal that was tested as a rival to conductors in their atomic layer deposition. It may be unstable, or no solid at these temperatures. It was relaxed from a database's structure, with no shaking. No other forms were searched, so this needn't be the lowest or the usual one.", "method": "Plane-wave PAW DFT, with no Hubbard U or spin–orbit coupling. rev-vdW-DF2 made the structures, and the other functionals are single points on those. Each energy had a search for lower electronic states, and is extrapolated to no smearing. optB88-vdW is close kin to rev-vdW-DF2, so their agreement shows little, and RPBE has no dispersion, which leaves layered and molecular crystals strained or unbound. Every functional's thermal terms come from rev-vdW-DF2's harmonic phonons (by phonopy), at a fixed volume, with no electronic, magnetic or configurational entropy. Melting, sublimation and other changes of phase are ignored.", "lab_check": "This sort of solid hasn't been checked against measurements here.", "formation_in_eV_an_atom": {"from": "solid Ti and graphite", "static_energy": {"rev-vdW-DF2": -0.933, "r²SCAN+rVV10": -1.021, "optB88-vdW": -0.937, "RPBE": -0.8}, "agreement_on_that": "The methods agree on the sign, and range over 0.22 eV an atom, or 24% of their mean.", "enthalpy_at_298_K": {"rev-vdW-DF2": -0.958, "r²SCAN+rVV10": -1.046, "optB88-vdW": -0.961, "RPBE": -0.824}, "free_energy_at_200_°C": {"rev-vdW-DF2": -0.93, "r²SCAN+rVV10": -1.018, "optB88-vdW": -0.933, "RPBE": -0.797}, "free_energy_at_300_°C": {"rev-vdW-DF2": -0.925, "r²SCAN+rVV10": -1.013, "optB88-vdW": -0.929, "RPBE": -0.792}, "free_energy_at_400_°C": {"rev-vdW-DF2": -0.92, "r²SCAN+rVV10": -1.009, "optB88-vdW": -0.924, "RPBE": -0.787}}, "in_rev-vdW-DF2": {"space_group": "Fm-3m (225)", "volume_in_Å³_an_atom": 10.07, "shortest_distances_in_Å": {"C–C": 3.054, "C–Ti": 2.159, "Ti–Ti": 3.054}, "structure": {"cell": {"a_Å": 3.054, "b_Å": 3.054, "c_Å": 3.054, "alpha": 60.0, "beta": 60.0, "gamma": 60.0}, "fractional_positions": "Ti 0.0000 0.0000 0.0000; C 0.5000 0.5000 0.5000"}, "phonons": {"atoms_in_the_supercell": 40, "highest_in_cm⁻¹_with_no_LO–TO_splitting": 732, "zero_point_energy_in_eV_an_atom": 0.083, "entropy_at_298_K_in_J/K_a_mole_of_formula_units": 24.8}}, "run_times": ["rev-vdW-DF2 relaxation of a crystal (2 atoms): 6 s on 16 vCPUs (AMD EPYC).", "rev-vdW-DF2 single point, with a search for lower electronic states (2 atoms): 7 s on 16 vCPUs (AMD EPYC).", "r²SCAN+rVV10 single point, with a search for lower electronic states (2 atoms): 10 s on 16 vCPUs (AMD EPYC).", "optB88-vdW single point, with a search for lower electronic states (2 atoms): 8 s on 16 vCPUs (AMD EPYC).", "RPBE single point, with a search for lower electronic states (2 atoms): 5 s on 16 vCPUs (AMD EPYC).", "rev-vdW-DF2 forces for phonopy's finite displacements, in the DFT code (40 atoms): 31 s on 16 vCPUs (AMD EPYC)."]}